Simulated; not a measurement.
{"formula": "Y2Pd2O5", "space_group": "P4_2/m", "property": "Bader charges", "method": {"name": "r²SCAN, with Bader's analysis of the density", "program": "our DFT code", "known_error": "In our tests on over 100 crystals, our DFT code's and VASP's mean charges of an element differed by 0.01 e in the median, and by about 0.3 e at most, in perchlorates, where our DFT code's match a calculation with all the electrons."}, "notes": ["Sites are numbered by element in the order of the structure's list, and are given only where an element's atoms differ by 0.05 e or more.", "A Bader charge is not an oxidation state: in a salt it's usually smaller, and in an alloy it also counts how the atoms share the space.", "Our own script averages the atoms' charges, and gives any maximum of the density on a bond between two like atoms of a non-metal or metalloid to those atoms.", "The remaining notes are on the crystal's structure and ground state.", "In our tests on compounds of Rh, Ir, Pd, Pt or Au with oxygen or a halogen, the gap in r²SCAN was typically 30 to 50% narrower than HSE06's, which may itself be too wide."], "values": {"mean_charges_e": {"Y": 2.23, "Pd": 0.78, "O": -1.2}, "charges_of_unlike_sites_e": {"O1": -1.42, "O2": -1.15}, "mean_basin_volumes_Å3": {"Y": 12.1, "Pd": 15.3, "O": 11.4}}, "structure": {"cell": {"a": 6.405, "c": 5.465}, "sites": [["Y", "4j", 0.1028, 0.2557, 0], ["Pd", "4j", 0.4046, 0.703, 0], ["O", "2e", 0, 0, 0.25], ["O", "8k", 0.1891, 0.6064, 0.2415]], "relaxed_in": "r²SCAN", "starting_structure": "a guess, made by putting other elements into another crystal's structure, and relaxing or resizing it with learned potentials"}, "ground_state": {"method": "r²SCAN", "program": "our DFT code", "energy_above_hull_meV_per_atom": 3, "magnetic_order": "none"}, "run_times": {"this_property": ["Our DFT code, r²SCAN single point with Bader charges (18 atoms, 160 k-points): 29 s on 4 vCPUs (AMD EPYC)."]}}